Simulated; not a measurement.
{"property": "the segregation of a surface solute to a step, and its effect on the step's energy", "crystal": "fcc Pd", "terrace": "(111)", "step": "the A step (close-packed, with a square microfacet)", "guest": "Cd", "series": ["Solutes at the A step (close-packed, with a square microfacet) on Pd(111), by the guest", "Cd as a solute at steps, by the surface and its step"], "method": "Plane-wave PAW DFT in VASP 6.6.1, in r²SCAN+rVV10, PBEsol and RPBE, with the datasets Pd and Cd (made for PBE), a cutoff of 400 eV and 0.3 eV of first-order Methfessel–Paxton smearing, from which the energies are extrapolated to none. In rVV10, b is 11.95. PBEsol relaxed the atoms, keeping their symmetry, until no force passed 0.017 eV/Å, with rough real-space projectors and 8 k-points in the whole zone. Each method's energy is a single point on that structure, stretched to the method's own bulk lattice, on 16 k-points in PBEsol and as dense a mesh in the others. The runs have no spin. There is no spin–orbit, zero-point or thermal term. No reconstruction was tried, though some real faces and edges have one. The slab is a (557) vicinal face of 84 atoms, about 5 layers thick with its lowest 42 atoms held, whose terraces are 13.4 Å wide. It has one guest in each 8.2 Å along the steps. All sites share that cell and k-mesh, and the single points have a dipole correction. RPBE's lattice gives it another mesh, of 15 points, so part of its difference from PBEsol may come from that.", "definitions": "The guest took the place of one Pd atom in the top layer: in the terrace's middle, in the step's edge, or in its foot, which is the lower terrace's first bare row. It was also added against the step, where the next row would begin, and in each sort of hollow in the terrace's middle. Those slabs have one more Pd atom, which is counted at the bulk metal's energy, as if it came from a kink. Deeper sites, kinks and pairs of guests weren't tried, and any of them may lie lower. The binding is the lowest energy in the terrace's middle less the lowest at the step, so a positive one means that the guest gathers at steps. The ratio of occupancies is the Boltzmann factor of that alone, for dilute guests in equilibrium. The change in the step's energy is for moving one guest from the terraces to each 8.2 Å of step. Distances are PBEsol's, with the edge and the terrace's plane taken at the unrelaxed sites, and neighbours' coordinates are along the step, across it towards the lower terrace, and up from the terrace. A change in the work function is from the clean slab's, is converged only to about 0.04 eV, and is left out where a run's density hadn't settled enough for that.", "known_errors": "This method missed our check against 30 observations of whether a guest gathers at steps, which asked it to beat always guessing steps. The sign of r²SCAN+rVV10's binding was right in 27 of the 29 that it was run on, and PBEsol's and RPBE's in 28 of 30, exactly as many as by that guess. Every wrong sign was that of a binding within about 0.06 eV of zero, and r²SCAN+rVV10's for Fe in Pt compared unlike magnetic states. The test is weak: only two of the observed guests stay on terraces, several were seen as rows and not as single atoms, and it doesn't test the binding's size. Those counts are for our usual k-mesh. On a denser one, r²SCAN+rVV10's binding of S on Cu(100) goes from just under zero to 0.02 eV, which makes that sign wrong too. The cell's size is the largest numerical error that we found. In PBEsol tests of guests on Cu, Mo and Ru, terraces about 1.5 times as wide moved the binding by 0.01 to 0.12 eV, which is 5 to 40% of those over 0.1 eV. From five to seven layers, that of Cu in Mo ranged from 0.30 to 0.35 eV. From five to eight, that of In in Cu fell from 0.13 to 0.09 eV, though on a denser k-mesh only from 0.11 to 0.10. Denser meshes moved four guests' bindings by at most 0.02 eV (17%), but that of S on a thinner slab of Cu(100) from 0.03 to 0.06 eV. For 40 guests on Cu and Ag that we chose for their sensitivity to the mesh, one 1.4 times as dense each way as our usual one moved the bindings by a median of 0.03 eV and by at most 0.05 eV, and those over 0.1 eV by 4 to 30%. On Al, a mesh 1.7 times as dense each way as our usual one moved them by up to 0.05 eV, which took that of Ag from 0.25 to 0.20 eV (20%). Relaxing in each method moved those of In and O on Cu, which have no spin, by under 0.01 eV (5%). In r²SCAN+rVV10 it lowered that of Mo in Cu, whose moment differs between methods, by 0.03 eV (19%). Randomly moved starts found no lower site in four cases.", "binding_to_the_step_eV": {"r²SCAN+rVV10": 0.08, "PBEsol": 0.12, "RPBE": 0.06}, "agreement": "The methods agree on its sign, and their range is 70% of their mean.", "energies_relative_to_that_in_the_terrace_eV": {"in the edge": {"r²SCAN+rVV10": -0.08, "PBEsol": -0.12, "RPBE": -0.06}, "in the foot": {"r²SCAN+rVV10": 0.13, "PBEsol": 0.13, "RPBE": 0.09}, "added against the step": {"r²SCAN+rVV10": 0.11, "PBEsol": 0.05, "RPBE": 0.08}, "added on the terrace": {"r²SCAN+rVV10": 0.84, "PBEsol": 0.79, "RPBE": 0.61}}, "lowest_at_the_step": {"r²SCAN+rVV10": "in the edge", "PBEsol": "in the edge", "RPBE": "in the edge"}, "check_of_the_k_mesh": "On the relaxations' mesh, which is about 1.5 times as coarse each way, PBEsol's binding changes by +7 meV (6%), and its energies relative to the terrace by up to 13 meV. The values' own mesh usually errs by much less.", "log10_of_the_ratio_of_the_best_step_site's_occupancy_to_the_best_terrace_site's": {"25 °C": {"r²SCAN+rVV10": 1.4, "PBEsol": 2.1, "RPBE": 1.0}, "200 °C": {"r²SCAN+rVV10": 0.9, "PBEsol": 1.3, "RPBE": 0.7}, "400 °C": {"r²SCAN+rVV10": 0.6, "PBEsol": 0.9, "RPBE": 0.5}}, "change_in_the_step's_energy_at_this_coverage_meV_per_ang": {"r²SCAN+rVV10": -10, "PBEsol": -15, "RPBE": -7}, "sites": [{"site": 1, "place": "in the terrace", "nearest_atoms": "6 Pd of the terrace at 2.76 to 2.77 Å and 3 Pd beneath the surface at 2.92 to 2.93 Å", "above_the_terrace's_plane_ang": 0.25, "energy_relative_to_that_in_the_terrace_eV": {"r²SCAN+rVV10": 0.0, "PBEsol": 0.0, "RPBE": 0.0}, "neighbours_from_the_guest_ang": ["Pd -1.38 -2.38 -0.24", "Pd 1.38 -2.38 -0.24", "Pd 2.75 0.00 -0.25", "Pd -2.75 0.00 -0.25", "Pd -1.38 2.38 -0.26", "Pd 1.38 2.38 -0.26", "Pd -1.36 -0.78 -2.46", "Pd 1.36 -0.78 -2.46", "Pd 0.00 1.57 -2.47"]}, {"site": 2, "place": "in the edge", "nearest_atoms": "2 Pd of the edge at 2.77 Å, 1 Pd of the foot at 2.78 Å, 2 Pd beneath the surface at 2.80 Å and 2 Pd of the terrace at 2.81 Å", "beyond_the_edge_ang": -0.01, "above_the_edge_ang": 0.06, "energy_relative_to_that_in_the_terrace_eV": {"r²SCAN+rVV10": -0.08, "PBEsol": -0.12, "RPBE": -0.06}, "neighbours_from_the_guest_ang": ["Pd 2.77 -0.12 -0.15", "Pd -2.77 -0.12 -0.15", "Pd 0.00 1.64 -2.24", "Pd 1.36 -0.77 -2.32", "Pd -1.36 -0.77 -2.32", "Pd 1.37 -2.46 -0.10", "Pd -1.37 -2.46 -0.10"]}, {"site": 3, "place": "in the foot", "nearest_atoms": "1 Pd of the edge at 2.72 Å, 2 Pd of the terrace at 2.75 Å, 2 Pd of the foot at 2.76 Å and 5 Pd beneath the surface at 2.82 to 2.96 Å", "beyond_the_edge_ang": 1.65, "above_the_edge_ang": -1.96, "energy_relative_to_that_in_the_terrace_eV": {"r²SCAN+rVV10": 0.13, "PBEsol": 0.13, "RPBE": 0.09}, "neighbours_from_the_guest_ang": ["Pd 0.00 -1.89 1.96", "Pd 1.39 2.35 -0.28", "Pd -1.39 2.35 -0.28", "Pd 2.75 -0.03 -0.21", "Pd -2.75 -0.03 -0.21", "Pd 1.37 -2.45 -0.32", "Pd -1.37 -2.45 -0.32", "Pd 0.00 1.51 -2.48", "Pd 1.36 -0.83 -2.49", "Pd -1.36 -0.83 -2.49"]}, {"site": 4, "place": "added against the step", "nearest_atoms": "2 Pd of the foot at 2.72 Å, 1 Pd of the terrace at 2.75 Å and 2 Pd of the edge at 2.77 Å", "beyond_the_edge_ang": 2.29, "above_the_edge_ang": 0.02, "energy_relative_to_that_in_the_terrace_eV": {"r²SCAN+rVV10": 0.11, "PBEsol": 0.05, "RPBE": 0.08}, "change_in_the_work_function_eV": {"PBEsol": -0.25}, "neighbours_from_the_guest_ang": ["Pd 1.41 -0.69 -2.23", "Pd -1.41 -0.69 -2.23", "Pd 0.00 1.69 -2.17", "Pd 1.39 -2.39 -0.09", "Pd -1.39 -2.39 -0.09"]}, {"site": 5, "place": "added on the terrace, in an hcp hollow", "nearest_atoms": "3 Pd of the terrace at 2.68 Å", "above_the_terrace's_plane_ang": 2.15, "energy_relative_to_that_in_the_terrace_eV": {"r²SCAN+rVV10": 0.84, "PBEsol": 0.79, "RPBE": 0.61}, "neighbours_from_the_guest_ang": ["Pd 1.40 0.78 -2.14", "Pd -1.40 0.78 -2.14", "Pd 0.00 -1.62 -2.13"]}, {"site": 6, "place": "added on the terrace, in an fcc hollow", "nearest_atoms": "3 Pd of the terrace at 2.67 to 2.68 Å", "above_the_terrace's_plane_ang": 2.14, "energy_above_this_place's_lowest_in_the_relaxations_eV": {"PBEsol": 0.02}}], "clean_slab_in_PBEsol": {"work_function_eV": 5.24, "atom_of_the_terrace": {"neighbours_within_3.3_ang": 9, "filled_d_states'_centre_relative_to_the_Fermi_level_eV": -2.12}, "atom_of_the_foot": {"neighbours_within_3.3_ang": 10, "filled_d_states'_centre_relative_to_the_Fermi_level_eV": -2.21}, "atom_of_the_edge": {"neighbours_within_3.3_ang": 7, "filled_d_states'_centre_relative_to_the_Fermi_level_eV": -1.95}}, "bulk_lattices_ang": {"r²SCAN+rVV10": {"a": 3.898}, "PBEsol": {"a": 3.874}, "RPBE": {"a": 3.978}}, "doubts": ["This metal is nearly magnetic, and spin wasn't tried, so r²SCAN+rVV10's values may not be of its lowest state."], "run_times": ["r²SCAN+rVV10 fit of a bulk lattice, in VASP (1 atoms): 90 s on 16 vCPUs (AMD EPYC).", "PBEsol fit of a bulk lattice, in VASP (1 atoms): 31 s on 16 vCPUs (Intel Xeon).", "RPBE fit of a bulk lattice, in VASP (1 atoms): 49 s on 16 vCPUs (AMD EPYC).", "PBEsol relaxation of a slab, in VASP (28 atoms): 623 s on 16 vCPUs (Intel Xeon).", "PBEsol relaxation of a slab, in VASP, 6 runs (84 to 85 atoms): 929 to 1,360 s each on 32 vCPUs (AMD EPYC).", "PBEsol single point of a slab, in VASP, 7 runs (84 to 85 atoms): 984 to 1,975 s each on 32 vCPUs (AMD EPYC, Intel Xeon).", "r²SCAN+rVV10 single point of a slab, in VASP, 5 runs (84 to 85 atoms): 1,281 to 2,256 s each on 32 vCPUs (AMD EPYC, Intel Xeon).", "RPBE single point of a slab, in VASP, 5 runs (84 to 85 atoms): 853 to 1,263 s each on 32 vCPUs (AMD EPYC, Intel Xeon)."]}